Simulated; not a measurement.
{"series": "Thermal ALD on Ni(111) from NiCp(NO)", "what_changes": "the co-reactant", "about": "These values are gathered from the members' own records, and the series may have further members that aren't given here. A pair of members is compared in the methods that have both. The methods disagree on it if two put it in opposite orders, each by more than any stated margin, and it's otherwise too close to tell if one is within that margin. Signs are counted likewise. A percentage is null where the mean size is within the margin. Agreement between methods doesn't show that they're right.", "quantities": [{"quantity": "the lowest temperature at which the film grows, limited or not, in K", "methods_and_checks": ["Our own mean-field simulations of thermal ALD on one face of the film, every 25 °C from 50 to 650 °C, with rate constants from plane-wave DFT: rev-vdW-DF2's structures and vibrations, and each functional's single points. Doses are 10 Pa of the precursor for 2 s and 100 Pa of each co-reactant for 10 s. optB88-vdW is close kin to rev-vdW-DF2, and RPBE has no dispersion, which can give a molecule a false barrier to landing. The model has only the film's own surface and buries free carbon only where a quantity says so, so it can miss the decomposition that ends a real window. It assumes that by-products never return, so that an uphill cycle can run, that a dose of Si or B limits itself, and that just one layer of a compound film can react in a cycle, and mixes freely. It also assumes that H and a co-reactant's own species don't crowd the precursor's, though in DFT's layers they do. Many windows rest on that, so a note gives rev-vdW-DF2's value with shared crowding where it differs. Each cycle has its own list of steps, whose choice can change a carbon-bearing precursor's growth hundreds of times, and decide whether there is any. A full layer can jam, since a step's products need their whole size in it, which can give a false lack of growth. Growth can be very sensitive to those sizes: making one residue 7% smaller cut one cycle's a hundredfold, and giving fragments that differ only in H their own sizes, in place of one, moved some onsets by over 200 K, in several functionals alike. Growth counts as the film's where it's near its composition, the precursor doesn't go on depositing with its residues, and no one foreign solid stays favoured, with over one atom a nm² of its foreign elements on the face, through all the doses (in unlimited growth, the precursor's) of the last cycle, or of most of the last ones where they swing. One usually is after some dose, so a real film may be impure. Growth doesn't count as self-limited where a longer dose of the precursor, or of a co-reactant with Al or Zn, was found to raise the deposit steeply, to several layers. All four functionals put every checked deposition from a halide, a carbonyl or RuO4 too far uphill, by about half of its enthalpy's mean size, so a lack of growth, or etching, may be false even where they agree. This model missed our pass mark against published processes (70% of each outcome right, and temperatures within 50 K, better than guessing their median and 75% in order). So did an earlier version, whose cases guided its changes. It ran at its own doses, on flat faces, and is fitted to no case, but wasn't built blind to any. Growth counted, self-limited or not, at any temperature that the paper tried, unless one foreign solid stayed favoured. The figures are rev-vdW-DF2's. Its new cases are too few for a pass. Of 6 processes that grew the metal, it grew it in 3, but all of those are just old cases with one more dose. In 6 that grew an oxide or a nitride, it grew no metal, but nothing else either. For 7 precursors, its temperatures of decomposition were a mean 219 K from the published ones (42% of the absolute temperature; +162 K with its sign), or 120 K (23%; +40 K) if their carbon can become graphite, against 85 K for guessing their median. Many of the published ones are only upper bounds, and one is disputed. On the old cases, which are no test of the changes, it grew the metal in 19 of the 24 that did (RPBE in 4, and rev-vdW-DF2 in 2 if every adsorbate crowds every other), and wrongly in 3 of the 11 that didn't. It was off by 78 K (16%; +58 K) in 18 lowest reported temperatures of growth, against 47 K for guessing, and by 267 K (50%; +255 K) in 8 of decomposition, or 126 K (24%; +37 K) with graphite, against 86 K. Temperatures outside 50 to 650 °C count as those ends, and without graphite 9 of the 15 precursors didn't decompose below 650 °C. Most of the processes that grew the metal burn the ligands of Ru, Rh or Ir, and none confirms the model's growth from a chloride, or of a silicide or an aluminide. The model also missed our pass mark on published processes for Co, Cu, Ni, Pt, W and four nitrides, with no silicide or aluminide among them. They were listed beforehand, but the model was then changed after runs on closely related cycles, and a few weren't calculated. In rev-vdW-DF2 it grew the metal in 13 of 15 that did (7 if every adsorbate crowds every other, and 4 in RPBE), though two of those were only a Cu precursor's own decomposition. The count stayed at 13 until more of nitrogen's steps were added, which made it 14, but that came after these results had been seen, so the gain is no test. It grew the metal in just 2 of 12 more that had been set aside as poorer tests. It grew a conducting nitride in 2 of 10 that did, and only from 450 °C. Of 28 that gave an oxide, another nitride or nothing, it wrongly grew the conductor in 11 (4 with that crowding), and nothing in 14. With O₂ or O₃ as the only co-reactant, all 12 processes of Co, Cu, Ni and W really gave oxides, but it gave the metal in 7. It was off by a mean 122 K (23% of the absolute temperature; +89 K with its sign) in 11 lowest reported temperatures of growth, most of all on the nitrides, against 79 K for guessing their median. In 11 temperatures of decomposition, many only bounds and none on Cu or Ni, it was off by 264 K (51%; +264 K), or 135 K (26%; +84 K) with graphite, against 66 K. Those figures count as 650 °C the 2 that didn't grow below that, and the 7 that didn't decompose (1 with graphite)."], "members": [{"member": "(CH3)2NNH2", "note": "None up to 923 K in rev-vdW-DF2, r²SCAN+rVV10, optB88-vdW and RPBE. The cycles already deposit from 773 K in optB88-vdW (solid C), and only the favouring of that solid keeps this from counting. How much of it would form wasn't calculated. With no Hubbard U, rev-vdW-DF2 forms NiO from its elements with a static energy of -1.50 eV, 40% less in size than r²SCAN+rVV10's -2.51, so it may miss an oxide. The precursor's carbon has no sink in the model's main runs, so any that stays shuts the face, and limits the growth by assumption. A lack of deposition by the precursor alone, or a window's upper end, is therefore no sign that it's stable. In the other limit, if its carbon can also become graphite with no barrier, which may be too easy, the precursor alone first goes on depositing at 300 °C in rev-vdW-DF2. Only bare C atoms and chains become graphite, so any other fragments can jam the face, and delay that by over 100 K."}, {"member": "(CH3)3CNH2", "note": "None up to 923 K in rev-vdW-DF2, r²SCAN+rVV10, optB88-vdW and RPBE. With no Hubbard U, rev-vdW-DF2 forms NiO from its elements with a static energy of -1.50 eV, 40% less in size than r²SCAN+rVV10's -2.51, so it may miss an oxide. The precursor's carbon has no sink in the model's main runs, so any that stays shuts the face, and limits the growth by assumption. A lack of deposition by the precursor alone, or a window's upper end, is therefore no sign that it's stable. In the other limit, if its carbon can also become graphite with no barrier, which may be too easy, the precursor alone first goes on depositing at 300 °C in rev-vdW-DF2. Only bare C atoms and chains become graphite, so any other fragments can jam the face, and delay that by over 100 K."}, {"member": "CH3CH(CH3)OH", "note": "None up to 923 K in rev-vdW-DF2, r²SCAN+rVV10, optB88-vdW and RPBE. The cycles already deposit from 773 K in optB88-vdW (solid C), and only the favouring of that solid keeps this from counting. How much of it would form wasn't calculated. With no Hubbard U, rev-vdW-DF2 forms NiO from its elements with a static energy of -1.50 eV, 40% less in size than r²SCAN+rVV10's -2.51, so it may miss an oxide. The precursor's carbon has no sink in the model's main runs, so any that stays shuts the face, and limits the growth by assumption. A lack of deposition by the precursor alone, or a window's upper end, is therefore no sign that it's stable. In the other limit, if its carbon can also become graphite with no barrier, which may be too easy, the precursor alone first goes on depositing at 300 °C in rev-vdW-DF2. Only bare C atoms and chains become graphite, so any other fragments can jam the face, and delay that by over 100 K."}, {"member": "CH3CH2I and then H2", "note": "With shared crowding, 498 K. The cycles already deposit from 498 K in rev-vdW-DF2 (solid C) and 448 K in r²SCAN+rVV10 (solid C), and only the favouring of that solid keeps this from counting. How much of it would form wasn't calculated. At 350 °C rev-vdW-DF2 favours solid C after NiCp(NO), by 1.21 eV an atom; and C after CH3CH2I, by 1.13 eV an atom. The model keeps such atoms on top, for another dose to remove, so a real film may be less pure, or that solid. With no Hubbard U, rev-vdW-DF2 forms NiO from its elements with a static energy of -1.50 eV, 40% less in size than r²SCAN+rVV10's -2.51, so it may miss an oxide. The precursor's carbon has no sink in the model's main runs, so any that stays shuts the face, and limits the growth by assumption. A lack of deposition by the precursor alone, or a window's upper end, is therefore no sign that it's stable. In the other limit, if its carbon can also become graphite with no barrier, which may be too easy, the precursor alone first goes on depositing at 300 °C in rev-vdW-DF2. Only bare C atoms and chains become graphite, so any other fragments can jam the face, and delay that by over 100 K.", "rev-vdW-DF2": 548.0, "r²SCAN+rVV10": 523.0, "optB88-vdW": 498.0, "RPBE": 498.0}, {"member": "CH3CH2OH", "note": "None up to 923 K in rev-vdW-DF2, r²SCAN+rVV10, optB88-vdW and RPBE. The cycles already deposit from 773 K in rev-vdW-DF2 (solid C) and 773 K in optB88-vdW (solid C), and only the favouring of that solid keeps this from counting. How much of it would form wasn't calculated. With no Hubbard U, rev-vdW-DF2 forms NiO from its elements with a static energy of -1.50 eV, 40% less in size than r²SCAN+rVV10's -2.51, so it may miss an oxide. The precursor's carbon has no sink in the model's main runs, so any that stays shuts the face, and limits the growth by assumption. A lack of deposition by the precursor alone, or a window's upper end, is therefore no sign that it's stable. In the other limit, if its carbon can also become graphite with no barrier, which may be too easy, the precursor alone first goes on depositing at 300 °C in rev-vdW-DF2. Only bare C atoms and chains become graphite, so any other fragments can jam the face, and delay that by over 100 K."}, {"member": "CH3OH", "note": "None up to 923 K in rev-vdW-DF2, r²SCAN+rVV10, optB88-vdW and RPBE. The cycles already deposit from 773 K in rev-vdW-DF2 (solid C), 748 K in r²SCAN+rVV10 (solid C) and 748 K in optB88-vdW (solid C), and only the favouring of that solid keeps this from counting. How much of it would form wasn't calculated. With no Hubbard U, rev-vdW-DF2 forms NiO from its elements with a static energy of -1.50 eV, 40% less in size than r²SCAN+rVV10's -2.51, so it may miss an oxide. The precursor's carbon has no sink in the model's main runs, so any that stays shuts the face, and limits the growth by assumption. A lack of deposition by the precursor alone, or a window's upper end, is therefore no sign that it's stable. In the other limit, if its carbon can also become graphite with no barrier, which may be too easy, the precursor alone first goes on depositing at 300 °C in rev-vdW-DF2. Only bare C atoms and chains become graphite, so any other fragments can jam the face, and delay that by over 100 K."}, {"member": "H2", "note": "With shared crowding, 498 K. The cycles already deposit from 498 K in rev-vdW-DF2 (solid C) and 448 K in r²SCAN+rVV10 (solid C), and only the favouring of that solid keeps this from counting. How much of it would form wasn't calculated. At 350 °C rev-vdW-DF2 favours solid C after NiCp(NO), by 1.21 eV an atom. The model keeps such atoms on top, for another dose to remove, so a real film may be less pure, or that solid. With no Hubbard U, rev-vdW-DF2 forms NiO from its elements with a static energy of -1.50 eV, 40% less in size than r²SCAN+rVV10's -2.51, so it may miss an oxide. The precursor's carbon has no sink in the model's main runs, so any that stays shuts the face, and limits the growth by assumption. A lack of deposition by the precursor alone, or a window's upper end, is therefore no sign that it's stable. In the other limit, if its carbon can also become graphite with no barrier, which may be too easy, the precursor alone first goes on depositing at 300 °C in rev-vdW-DF2. Only bare C atoms and chains become graphite, so any other fragments can jam the face, and delay that by over 100 K.", "rev-vdW-DF2": 548.0, "r²SCAN+rVV10": 523.0, "optB88-vdW": 498.0, "RPBE": 498.0}, {"member": "H2O", "note": "None up to 923 K in RPBE. With shared crowding, none. The cycles already deposit from 523 K in rev-vdW-DF2 (solid C), 548 K in r²SCAN+rVV10 (solid NiO), 548 K in optB88-vdW (solid C) and 598 K in RPBE (solid C), and only the favouring of that solid keeps this from counting. How much of it would form wasn't calculated. At 350 °C rev-vdW-DF2 favours solid C after NiCp(NO), by 1.15 eV an atom. The model keeps such atoms on top, for another dose to remove, so a real film may be less pure, or that solid. With no Hubbard U, rev-vdW-DF2 forms NiO from its elements with a static energy of -1.50 eV, 40% less in size than r²SCAN+rVV10's -2.51, so it may miss an oxide. The precursor's carbon has no sink in the model's main runs, so any that stays shuts the face, and limits the growth by assumption. A lack of deposition by the precursor alone, or a window's upper end, is therefore no sign that it's stable. In the other limit, if its carbon can also become graphite with no barrier, which may be too easy, the precursor alone first goes on depositing at 300 °C in rev-vdW-DF2. Only bare C atoms and chains become graphite, so any other fragments can jam the face, and delay that by over 100 K.", "rev-vdW-DF2": 573.0, "r²SCAN+rVV10": 648.0, "optB88-vdW": 573.0}, {"member": "H2O2", "note": "With shared crowding, 648 K. The cycles already deposit from 523 K in r²SCAN+rVV10 (solid C) and 523 K in RPBE (solid C), and only the favouring of that solid keeps this from counting. How much of it would form wasn't calculated. At 325 °C rev-vdW-DF2 favours solid C after NiCp(NO), by 1.05 eV an atom; and NiO after H2O2, by 0.10 eV an atom. The model keeps such atoms on top, for another dose to remove, so a real film may be less pure, or that solid. With no Hubbard U, rev-vdW-DF2 forms NiO from its elements with a static energy of -1.50 eV, 40% less in size than r²SCAN+rVV10's -2.51, so it may miss an oxide. The precursor's carbon has no sink in the model's main runs, so any that stays shuts the face, and limits the growth by assumption. A lack of deposition by the precursor alone, or a window's upper end, is therefore no sign that it's stable. In the other limit, if its carbon can also become graphite with no barrier, which may be too easy, the precursor alone first goes on depositing at 300 °C in rev-vdW-DF2. Only bare C atoms and chains become graphite, so any other fragments can jam the face, and delay that by over 100 K.", "rev-vdW-DF2": 523.0, "r²SCAN+rVV10": 648.0, "optB88-vdW": 548.0, "RPBE": 573.0}, {"member": "HCHO", "note": "None up to 923 K in rev-vdW-DF2, r²SCAN+rVV10 and optB88-vdW. The cycles already deposit from 673 K in rev-vdW-DF2 (solid C), 423 K in r²SCAN+rVV10 (solid C), 673 K in optB88-vdW (solid C) and 598 K in RPBE (solid C), and only the favouring of that solid keeps this from counting. How much of it would form wasn't calculated. With no Hubbard U, rev-vdW-DF2 forms NiO from its elements with a static energy of -1.50 eV, 40% less in size than r²SCAN+rVV10's -2.51, so it may miss an oxide. The precursor's carbon has no sink in the model's main runs, so any that stays shuts the face, and limits the growth by assumption. A lack of deposition by the precursor alone, or a window's upper end, is therefore no sign that it's stable. In the other limit, if its carbon can also become graphite with no barrier, which may be too easy, the precursor alone first goes on depositing at 300 °C in rev-vdW-DF2. Only bare C atoms and chains become graphite, so any other fragments can jam the face, and delay that by over 100 K. ", "RPBE": 673.0}, {"member": "HCOOH", "note": "With shared crowding, 698 K. The cycles already deposit from 623 K in rev-vdW-DF2 (solid C), 423 K in r²SCAN+rVV10 (solid C), 623 K in optB88-vdW (solid C) and 598 K in RPBE (solid C), and only the favouring of that solid keeps this from counting. How much of it would form wasn't calculated. At 400 °C rev-vdW-DF2 favours solid C after NiCp(NO), by 1.20 eV an atom. The model keeps such atoms on top, for another dose to remove, so a real film may be less pure, or that solid. With no Hubbard U, rev-vdW-DF2 forms NiO from its elements with a static energy of -1.50 eV, 40% less in size than r²SCAN+rVV10's -2.51, so it may miss an oxide. The precursor's carbon has no sink in the model's main runs, so any that stays shuts the face, and limits the growth by assumption. A lack of deposition by the precursor alone, or a window's upper end, is therefore no sign that it's stable. In the other limit, if its carbon can also become graphite with no barrier, which may be too easy, the precursor alone first goes on depositing at 300 °C in rev-vdW-DF2. Only bare C atoms and chains become graphite, so any other fragments can jam the face, and delay that by over 100 K.", "rev-vdW-DF2": 648.0, "r²SCAN+rVV10": 723.0, "optB88-vdW": 648.0, "RPBE": 698.0}, {"member": "HI and then H2", "note": "None up to 923 K in RPBE. With shared crowding, 498 K. The cycles already deposit from 498 K in rev-vdW-DF2 (solid C) and 473 K in optB88-vdW (solid C), and only the favouring of that solid keeps this from counting. How much of it would form wasn't calculated. At 350 °C rev-vdW-DF2 favours solid C after NiCp(NO), by 1.21 eV an atom; and C after HI, by 0.70 eV an atom. The model keeps such atoms on top, for another dose to remove, so a real film may be less pure, or that solid. With no Hubbard U, rev-vdW-DF2 forms NiO from its elements with a static energy of -1.50 eV, 40% less in size than r²SCAN+rVV10's -2.51, so it may miss an oxide. The precursor's carbon has no sink in the model's main runs, so any that stays shuts the face, and limits the growth by assumption. A lack of deposition by the precursor alone, or a window's upper end, is therefore no sign that it's stable. In the other limit, if its carbon can also become graphite with no barrier, which may be too easy, the precursor alone first goes on depositing at 300 °C in rev-vdW-DF2. Only bare C atoms and chains become graphite, so any other fragments can jam the face, and delay that by over 100 K.", "rev-vdW-DF2": 548.0, "r²SCAN+rVV10": 423.0, "optB88-vdW": 548.0}, {"member": "N2H4", "note": "With shared crowding, 698 K. The cycles already deposit from 573 K in r²SCAN+rVV10 (solid C), 573 K in optB88-vdW (solid Ni3N) and 573 K in RPBE (solid C), and only the favouring of that solid keeps this from counting. How much of it would form wasn't calculated. At 350 °C rev-vdW-DF2 favours solid C after NiCp(NO), by 1.04 eV an atom; and Ni3N (which is unstable to its elements at 300 °C, and so stands for an impure film) after N2H4, by 0.10 eV an atom. The model keeps such atoms on top, for another dose to remove, so a real film may be less pure, or that solid. With no Hubbard U, rev-vdW-DF2 forms NiO from its elements with a static energy of -1.50 eV, 40% less in size than r²SCAN+rVV10's -2.51, so it may miss an oxide. The precursor's carbon has no sink in the model's main runs, so any that stays shuts the face, and limits the growth by assumption. A lack of deposition by the precursor alone, or a window's upper end, is therefore no sign that it's stable. In the other limit, if its carbon can also become graphite with no barrier, which may be too easy, the precursor alone first goes on depositing at 300 °C in rev-vdW-DF2. Only bare C atoms and chains become graphite, so any other fragments can jam the face, and delay that by over 100 K. Near or below the simulated amounts of N*, DFT's layers rebuild the face or react, so their saturation is unsure, and a real face may go on reacting.", "rev-vdW-DF2": 573.0, "r²SCAN+rVV10": 623.0, "optB88-vdW": 598.0, "RPBE": 598.0}, {"member": "N2O", "note": "None up to 923 K in RPBE. The cycles already deposit from 548 K in rev-vdW-DF2 (solid C), 523 K in r²SCAN+rVV10 (solid C), 573 K in optB88-vdW (solid C) and 648 K in RPBE (solid C), and only the favouring of that solid keeps this from counting. How much of it would form wasn't calculated. At 400 °C rev-vdW-DF2 favours solid C after NiCp(NO), by 1.20 eV an atom. The model keeps such atoms on top, for another dose to remove, so a real film may be less pure, or that solid. With no Hubbard U, rev-vdW-DF2 forms NiO from its elements with a static energy of -1.50 eV, 40% less in size than r²SCAN+rVV10's -2.51, so it may miss an oxide. The precursor's carbon has no sink in the model's main runs, so any that stays shuts the face, and limits the growth by assumption. A lack of deposition by the precursor alone, or a window's upper end, is therefore no sign that it's stable. In the other limit, if its carbon can also become graphite with no barrier, which may be too easy, the precursor alone first goes on depositing at 300 °C in rev-vdW-DF2. Only bare C atoms and chains become graphite, so any other fragments can jam the face, and delay that by over 100 K. At 275 °C in rev-vdW-DF2; 300 °C in optB88-vdW the cycles don't settle, but swing, and their mean is given. Such swings need the model's uniform layer, and may not be real.", "rev-vdW-DF2": 648.0, "r²SCAN+rVV10": 673.0, "optB88-vdW": 598.0}, {"member": "NH3", "note": "None up to 923 K in RPBE. With shared crowding, none. The cycles already deposit from 623 K in r²SCAN+rVV10 (solid C), and only the favouring of that solid keeps this from counting. How much of it would form wasn't calculated. At 375 °C rev-vdW-DF2 favours solid C after NiCp(NO), by 1.14 eV an atom; and Ni3N (which is unstable to its elements at 300 °C, and so stands for an impure film) after NH3, by 0.04 eV an atom. The model keeps such atoms on top, for another dose to remove, so a real film may be less pure, or that solid. With no Hubbard U, rev-vdW-DF2 forms NiO from its elements with a static energy of -1.50 eV, 40% less in size than r²SCAN+rVV10's -2.51, so it may miss an oxide. The precursor's carbon has no sink in the model's main runs, so any that stays shuts the face, and limits the growth by assumption. A lack of deposition by the precursor alone, or a window's upper end, is therefore no sign that it's stable. In the other limit, if its carbon can also become graphite with no barrier, which may be too easy, the precursor alone first goes on depositing at 300 °C in rev-vdW-DF2. Only bare C atoms and chains become graphite, so any other fragments can jam the face, and delay that by over 100 K. Near or below the simulated amounts of N*, DFT's layers rebuild the face or react, so their saturation is unsure, and a real face may go on reacting.", "rev-vdW-DF2": 598.0, "r²SCAN+rVV10": 648.0, "optB88-vdW": 598.0}, {"member": "NH3 and then H2", "note": "The cycles already deposit from 473 K in rev-vdW-DF2 (solid C) and 448 K in optB88-vdW (solid C), and only the favouring of that solid keeps this from counting. How much of it would form wasn't calculated. At 350 °C rev-vdW-DF2 favours solid C after NiCp(NO), by 0.99 eV an atom; and Ni3N (which is unstable to its elements at 300 °C, and so stands for an impure film) after NH3, by 0.05 eV an atom. The model keeps such atoms on top, for another dose to remove, so a real film may be less pure, or that solid. With no Hubbard U, rev-vdW-DF2 forms NiO from its elements with a static energy of -1.50 eV, 40% less in size than r²SCAN+rVV10's -2.51, so it may miss an oxide. The precursor's carbon has no sink in the model's main runs, so any that stays shuts the face, and limits the growth by assumption. A lack of deposition by the precursor alone, or a window's upper end, is therefore no sign that it's stable. In the other limit, if its carbon can also become graphite with no barrier, which may be too easy, the precursor alone first goes on depositing at 300 °C in rev-vdW-DF2. Only bare C atoms and chains become graphite, so any other fragments can jam the face, and delay that by over 100 K.", "rev-vdW-DF2": 548.0, "r²SCAN+rVV10": 398.0, "optB88-vdW": 548.0, "RPBE": 473.0}, {"member": "O2", "note": "With shared crowding, 673 K. The cycles already deposit from 498 K in r²SCAN+rVV10 (solid NiO), 523 K in optB88-vdW (solid NiO) and 498 K in RPBE (solid C), and only the favouring of that solid keeps this from counting. How much of it would form wasn't calculated. At 325 °C rev-vdW-DF2 favours solid C after NiCp(NO), by 1.05 eV an atom; and NiO after O2, by 0.39 eV an atom. The model keeps such atoms on top, for another dose to remove, so a real film may be less pure, or that solid. With O2 or O3 alone, all 12 checked published processes of Co, Cu, Ni and W gave oxides, which can't grow in these cycles, so the growth of metallic Ni is probably false. With no Hubbard U, rev-vdW-DF2 forms NiO from its elements with a static energy of -1.50 eV, 40% less in size than r²SCAN+rVV10's -2.51, so it may miss an oxide. The precursor's carbon has no sink in the model's main runs, so any that stays shuts the face, and limits the growth by assumption. A lack of deposition by the precursor alone, or a window's upper end, is therefore no sign that it's stable. In the other limit, if its carbon can also become graphite with no barrier, which may be too easy, the precursor alone first goes on depositing at 300 °C in rev-vdW-DF2. Only bare C atoms and chains become graphite, so any other fragments can jam the face, and delay that by over 100 K. NiO leaves as fast as its vapour pressure in the model allows at 550 to 650 °C in RPBE. That rate is an upper bound, and the pressure can be several powers of ten off, so any etching, onset or end of growth there is unsure. Near or below the simulated amounts of O*, DFT's layers rebuild the face or react, so their saturation is unsure, and a real face may go on reacting.", "rev-vdW-DF2": 523.0, "r²SCAN+rVV10": 648.0, "optB88-vdW": 548.0, "RPBE": 523.0}, {"member": "O2 and then CH3OH", "note": "With shared crowding, 673 K. The cycles already deposit from 498 K in r²SCAN+rVV10 (solid C) and 498 K in RPBE (solid C), and only the favouring of that solid keeps this from counting. How much of it would form wasn't calculated. At 325 °C rev-vdW-DF2 favours solid C after NiCp(NO), by 1.16 eV an atom; and NiO after O2, by 0.39 eV an atom; and C after CH3OH, by 0.59 eV an atom. The model keeps such atoms on top, for another dose to remove, so a real film may be less pure, or that solid. With no Hubbard U, rev-vdW-DF2 forms NiO from its elements with a static energy of -1.50 eV, 40% less in size than r²SCAN+rVV10's -2.51, so it may miss an oxide. The precursor's carbon has no sink in the model's main runs, so any that stays shuts the face, and limits the growth by assumption. A lack of deposition by the precursor alone, or a window's upper end, is therefore no sign that it's stable. In the other limit, if its carbon can also become graphite with no barrier, which may be too easy, the precursor alone first goes on depositing at 300 °C in rev-vdW-DF2. Only bare C atoms and chains become graphite, so any other fragments can jam the face, and delay that by over 100 K. NiO leaves as fast as its vapour pressure in the model allows at 550 to 650 °C in RPBE. That rate is an upper bound, and the pressure can be several powers of ten off, so any etching, onset or end of growth there is unsure. At 200 °C in r²SCAN+rVV10 the cycles don't settle, but swing, and their mean is given. Such swings need the model's uniform layer, and may not be real. Near or below the simulated amounts of O*, DFT's layers rebuild the face or react, so their saturation is unsure, and a real face may go on reacting.", "rev-vdW-DF2": 523.0, "r²SCAN+rVV10": 548.0, "optB88-vdW": 523.0, "RPBE": 523.0}, {"member": "O2 and then H2", "note": "With shared crowding, 398 K. The cycles already deposit from 448 K in optB88-vdW (solid C), and only the favouring of that solid keeps this from counting. How much of it would form wasn't calculated. At 300 °C rev-vdW-DF2 favours solid C after NiCp(NO), by 1.03 eV an atom; and NiO after O2, by 0.41 eV an atom. The model keeps such atoms on top, for another dose to remove, so a real film may be less pure, or that solid. With no Hubbard U, rev-vdW-DF2 forms NiO from its elements with a static energy of -1.50 eV, 40% less in size than r²SCAN+rVV10's -2.51, so it may miss an oxide. The precursor's carbon has no sink in the model's main runs, so any that stays shuts the face, and limits the growth by assumption. A lack of deposition by the precursor alone, or a window's upper end, is therefore no sign that it's stable. In the other limit, if its carbon can also become graphite with no barrier, which may be too easy, the precursor alone first goes on depositing at 300 °C in rev-vdW-DF2. Only bare C atoms and chains become graphite, so any other fragments can jam the face, and delay that by over 100 K. NiO leaves as fast as its vapour pressure in the model allows at 550 to 650 °C in RPBE. That rate is an upper bound, and the pressure can be several powers of ten off, so any etching, onset or end of growth there is unsure.", "rev-vdW-DF2": 448.0, "r²SCAN+rVV10": 398.0, "optB88-vdW": 498.0, "RPBE": 498.0}, {"member": "O2 and then NH3", "note": "With shared crowding, 648 K. The cycles already deposit from 498 K in r²SCAN+rVV10 (solid C) and 473 K in RPBE (solid C), and only the favouring of that solid keeps this from counting. How much of it would form wasn't calculated. At 325 °C rev-vdW-DF2 favours solid C after NiCp(NO), by 1.11 eV an atom; and NiO after O2, by 0.39 eV an atom. The model keeps such atoms on top, for another dose to remove, so a real film may be less pure, or that solid. With no Hubbard U, rev-vdW-DF2 forms NiO from its elements with a static energy of -1.50 eV, 40% less in size than r²SCAN+rVV10's -2.51, so it may miss an oxide. The precursor's carbon has no sink in the model's main runs, so any that stays shuts the face, and limits the growth by assumption. A lack of deposition by the precursor alone, or a window's upper end, is therefore no sign that it's stable. In the other limit, if its carbon can also become graphite with no barrier, which may be too easy, the precursor alone first goes on depositing at 300 °C in rev-vdW-DF2. Only bare C atoms and chains become graphite, so any other fragments can jam the face, and delay that by over 100 K. NiO leaves as fast as its vapour pressure in the model allows at 550 to 650 °C in RPBE. That rate is an upper bound, and the pressure can be several powers of ten off, so any etching, onset or end of growth there is unsure. At 200 °C in r²SCAN+rVV10, where no growth is given, Ni starts to deposit within 200 more cycles, though perhaps not as the pure film. A functional was run so long at one temperature at most, so growth may start late at others too. Near or below the simulated amounts of O*, DFT's layers rebuild the face or react, so their saturation is unsure, and a real face may go on reacting.", "rev-vdW-DF2": 523.0, "r²SCAN+rVV10": 548.0, "optB88-vdW": 523.0, "RPBE": 523.0}, {"member": "O3", "note": "With shared crowding, 673 K. The cycles already deposit from 498 K in r²SCAN+rVV10 (solid NiO), 523 K in optB88-vdW (solid NiO) and 498 K in RPBE (solid C), and only the favouring of that solid keeps this from counting. How much of it would form wasn't calculated. At 325 °C rev-vdW-DF2 favours solid C after NiCp(NO), by 1.05 eV an atom; and NiO after O3, by 0.43 eV an atom. The model keeps such atoms on top, for another dose to remove, so a real film may be less pure, or that solid. With O2 or O3 alone, all 12 checked published processes of Co, Cu, Ni and W gave oxides, which can't grow in these cycles, so the growth of metallic Ni is probably false. With no Hubbard U, rev-vdW-DF2 forms NiO from its elements with a static energy of -1.50 eV, 40% less in size than r²SCAN+rVV10's -2.51, so it may miss an oxide. The precursor's carbon has no sink in the model's main runs, so any that stays shuts the face, and limits the growth by assumption. A lack of deposition by the precursor alone, or a window's upper end, is therefore no sign that it's stable. In the other limit, if its carbon can also become graphite with no barrier, which may be too easy, the precursor alone first goes on depositing at 300 °C in rev-vdW-DF2. Only bare C atoms and chains become graphite, so any other fragments can jam the face, and delay that by over 100 K. NiO leaves as fast as its vapour pressure in the model allows at 550 to 650 °C in RPBE. That rate is an upper bound, and the pressure can be several powers of ten off, so any etching, onset or end of growth there is unsure. Near or below the simulated amounts of O*, DFT's layers rebuild the face or react, so their saturation is unsure, and a real face may go on reacting.", "rev-vdW-DF2": 523.0, "r²SCAN+rVV10": 648.0, "optB88-vdW": 548.0, "RPBE": 523.0}, {"member": "O3 and then H2", "note": "With shared crowding, 398 K. The cycles already deposit from 448 K in optB88-vdW (solid C), and only the favouring of that solid keeps this from counting. How much of it would form wasn't calculated. At 300 °C rev-vdW-DF2 favours solid C after NiCp(NO), by 1.03 eV an atom; and NiO after O3, by 0.45 eV an atom. The model keeps such atoms on top, for another dose to remove, so a real film may be less pure, or that solid. With no Hubbard U, rev-vdW-DF2 forms NiO from its elements with a static energy of -1.50 eV, 40% less in size than r²SCAN+rVV10's -2.51, so it may miss an oxide. The precursor's carbon has no sink in the model's main runs, so any that stays shuts the face, and limits the growth by assumption. A lack of deposition by the precursor alone, or a window's upper end, is therefore no sign that it's stable. In the other limit, if its carbon can also become graphite with no barrier, which may be too easy, the precursor alone first goes on depositing at 300 °C in rev-vdW-DF2. Only bare C atoms and chains become graphite, so any other fragments can jam the face, and delay that by over 100 K. NiO leaves as fast as its vapour pressure in the model allows at 550 to 650 °C in RPBE. That rate is an upper bound, and the pressure can be several powers of ten off, so any etching, onset or end of growth there is unsure.", "rev-vdW-DF2": 448.0, "r²SCAN+rVV10": 398.0, "optB88-vdW": 498.0, "RPBE": 498.0}, {"member": "chd", "note": "None up to 923 K in r²SCAN+rVV10. The cycles already deposit from 448 K in r²SCAN+rVV10 (solid C) and 623 K in RPBE (solid C), and only the favouring of that solid keeps this from counting. How much of it would form wasn't calculated. At 225 °C rev-vdW-DF2 favours solid C after NiCp(NO), by 1.03 eV an atom. The model keeps such atoms on top, for another dose to remove, so a real film may be less pure, or that solid. With no Hubbard U, rev-vdW-DF2 forms NiO from its elements with a static energy of -1.50 eV, 40% less in size than r²SCAN+rVV10's -2.51, so it may miss an oxide. The precursor's carbon has no sink in the model's main runs, so any that stays shuts the face, and limits the growth by assumption. A lack of deposition by the precursor alone, or a window's upper end, is therefore no sign that it's stable. In the other limit, if its carbon can also become graphite with no barrier, which may be too easy, the precursor alone first goes on depositing at 300 °C in rev-vdW-DF2. Only bare C atoms and chains become graphite, so any other fragments can jam the face, and delay that by over 100 K. At 400 °C in RPBE the cycles don't settle, but swing, and their mean is given. Such swings need the model's uniform layer, and may not be real.", "rev-vdW-DF2": 498.0, "optB88-vdW": 498.0, "RPBE": 898.0}], "agreement": {"margin": 25.0, "all methods but RPBE": {"on_each_member's_sign": {"agree": 17, "disagree": 0}, "on_each_pair's_order": {"agree": 51, "disagree": 4, "too_close_to_tell": 81}}, "all methods": {"on_each_member's_sign": {"agree": 17, "disagree": 0}, "on_each_pair's_order": {"agree": 44, "disagree": 12, "too_close_to_tell": 80}}, "optB88-vdW against rev-vdW-DF2": {"on_each_member's_sign": {"agree": 17, "disagree": 0}, "on_each_pair's_order": {"agree": 64, "disagree": 0, "too_close_to_tell": 72}, "mean_difference": 2.94, "mean_absolute_difference_as_percent_of_the_mean_size": 3.8, "mean_absolute_difference_in_changes_between_members_as_percent_of_their_mean_size": 53.6}, "r²SCAN+rVV10 against rev-vdW-DF2": {"on_each_member's_sign": {"agree": 16, "disagree": 0}, "on_each_pair's_order": {"agree": 53, "disagree": 0, "too_close_to_tell": 67}, "mean_difference": 17.2, "mean_absolute_difference_as_percent_of_the_mean_size": 12.9, "mean_absolute_difference_in_changes_between_members_as_percent_of_their_mean_size": 155.9}, "RPBE against rev-vdW-DF2": {"on_each_member's_sign": {"agree": 13, "disagree": 0}, "on_each_pair's_order": {"agree": 21, "disagree": 5, "too_close_to_tell": 52}, "mean_difference": 34.6, "mean_absolute_difference_as_percent_of_the_mean_size": 11.6, "mean_absolute_difference_in_changes_between_members_as_percent_of_their_mean_size": 187.2}}}, {"quantity": "the width of the film's window of self-limited growth up to 400 °C, in K (25 for each temperature in it)", "methods_and_checks": ["Our own mean-field simulations of thermal ALD on one face of the film, every 25 °C from 50 to 650 °C, with rate constants from plane-wave DFT: rev-vdW-DF2's structures and vibrations, and each functional's single points. Doses are 10 Pa of the precursor for 2 s and 100 Pa of each co-reactant for 10 s. optB88-vdW is close kin to rev-vdW-DF2, and RPBE has no dispersion, which can give a molecule a false barrier to landing. The model has only the film's own surface and buries free carbon only where a quantity says so, so it can miss the decomposition that ends a real window. It assumes that by-products never return, so that an uphill cycle can run, that a dose of Si or B limits itself, and that just one layer of a compound film can react in a cycle, and mixes freely. It also assumes that H and a co-reactant's own species don't crowd the precursor's, though in DFT's layers they do. Many windows rest on that, so a note gives rev-vdW-DF2's value with shared crowding where it differs. Each cycle has its own list of steps, whose choice can change a carbon-bearing precursor's growth hundreds of times, and decide whether there is any. A full layer can jam, since a step's products need their whole size in it, which can give a false lack of growth. Growth can be very sensitive to those sizes: making one residue 7% smaller cut one cycle's a hundredfold, and giving fragments that differ only in H their own sizes, in place of one, moved some onsets by over 200 K, in several functionals alike. Growth counts as the film's where it's near its composition, the precursor doesn't go on depositing with its residues, and no one foreign solid stays favoured, with over one atom a nm² of its foreign elements on the face, through all the doses (in unlimited growth, the precursor's) of the last cycle, or of most of the last ones where they swing. One usually is after some dose, so a real film may be impure. Growth doesn't count as self-limited where a longer dose of the precursor, or of a co-reactant with Al or Zn, was found to raise the deposit steeply, to several layers. All four functionals put every checked deposition from a halide, a carbonyl or RuO4 too far uphill, by about half of its enthalpy's mean size, so a lack of growth, or etching, may be false even where they agree. This model missed our pass mark against published processes (70% of each outcome right, and temperatures within 50 K, better than guessing their median and 75% in order). So did an earlier version, whose cases guided its changes. It ran at its own doses, on flat faces, and is fitted to no case, but wasn't built blind to any. Growth counted, self-limited or not, at any temperature that the paper tried, unless one foreign solid stayed favoured. The figures are rev-vdW-DF2's. Its new cases are too few for a pass. Of 6 processes that grew the metal, it grew it in 3, but all of those are just old cases with one more dose. In 6 that grew an oxide or a nitride, it grew no metal, but nothing else either. For 7 precursors, its temperatures of decomposition were a mean 219 K from the published ones (42% of the absolute temperature; +162 K with its sign), or 120 K (23%; +40 K) if their carbon can become graphite, against 85 K for guessing their median. Many of the published ones are only upper bounds, and one is disputed. On the old cases, which are no test of the changes, it grew the metal in 19 of the 24 that did (RPBE in 4, and rev-vdW-DF2 in 2 if every adsorbate crowds every other), and wrongly in 3 of the 11 that didn't. It was off by 78 K (16%; +58 K) in 18 lowest reported temperatures of growth, against 47 K for guessing, and by 267 K (50%; +255 K) in 8 of decomposition, or 126 K (24%; +37 K) with graphite, against 86 K. Temperatures outside 50 to 650 °C count as those ends, and without graphite 9 of the 15 precursors didn't decompose below 650 °C. Most of the processes that grew the metal burn the ligands of Ru, Rh or Ir, and none confirms the model's growth from a chloride, or of a silicide or an aluminide. The model also missed our pass mark on published processes for Co, Cu, Ni, Pt, W and four nitrides, with no silicide or aluminide among them. They were listed beforehand, but the model was then changed after runs on closely related cycles, and a few weren't calculated. In rev-vdW-DF2 it grew the metal in 13 of 15 that did (7 if every adsorbate crowds every other, and 4 in RPBE), though two of those were only a Cu precursor's own decomposition. The count stayed at 13 until more of nitrogen's steps were added, which made it 14, but that came after these results had been seen, so the gain is no test. It grew the metal in just 2 of 12 more that had been set aside as poorer tests. It grew a conducting nitride in 2 of 10 that did, and only from 450 °C. Of 28 that gave an oxide, another nitride or nothing, it wrongly grew the conductor in 11 (4 with that crowding), and nothing in 14. With O₂ or O₃ as the only co-reactant, all 12 processes of Co, Cu, Ni and W really gave oxides, but it gave the metal in 7. It was off by a mean 122 K (23% of the absolute temperature; +89 K with its sign) in 11 lowest reported temperatures of growth, most of all on the nitrides, against 79 K for guessing their median. In 11 temperatures of decomposition, many only bounds and none on Cu or Ni, it was off by 264 K (51%; +264 K), or 135 K (26%; +84 K) with graphite, against 66 K. Those figures count as 650 °C the 2 that didn't grow below that, and the 7 that didn't decompose (1 with graphite)."], "members": [{"member": "(CH3)2NNH2", "note": "With no Hubbard U, rev-vdW-DF2 forms NiO from its elements with a static energy of -1.50 eV, 40% less in size than r²SCAN+rVV10's -2.51, so it may miss an oxide. The precursor's carbon has no sink in the model's main runs, so any that stays shuts the face, and limits the growth by assumption. A lack of deposition by the precursor alone, or a window's upper end, is therefore no sign that it's stable. In the other limit, if its carbon can also become graphite with no barrier, which may be too easy, the precursor alone first goes on depositing at 300 °C in rev-vdW-DF2. Only bare C atoms and chains become graphite, so any other fragments can jam the face, and delay that by over 100 K.", "rev-vdW-DF2": 0.0, "r²SCAN+rVV10": 0.0, "optB88-vdW": 0.0, "RPBE": 0.0}, {"member": "(CH3)3CNH2", "note": "With no Hubbard U, rev-vdW-DF2 forms NiO from its elements with a static energy of -1.50 eV, 40% less in size than r²SCAN+rVV10's -2.51, so it may miss an oxide. The precursor's carbon has no sink in the model's main runs, so any that stays shuts the face, and limits the growth by assumption. A lack of deposition by the precursor alone, or a window's upper end, is therefore no sign that it's stable. In the other limit, if its carbon can also become graphite with no barrier, which may be too easy, the precursor alone first goes on depositing at 300 °C in rev-vdW-DF2. Only bare C atoms and chains become graphite, so any other fragments can jam the face, and delay that by over 100 K.", "rev-vdW-DF2": 0.0, "r²SCAN+rVV10": 0.0, "optB88-vdW": 0.0, "RPBE": 0.0}, {"member": "CH3CH(CH3)OH", "note": "With no Hubbard U, rev-vdW-DF2 forms NiO from its elements with a static energy of -1.50 eV, 40% less in size than r²SCAN+rVV10's -2.51, so it may miss an oxide. The precursor's carbon has no sink in the model's main runs, so any that stays shuts the face, and limits the growth by assumption. A lack of deposition by the precursor alone, or a window's upper end, is therefore no sign that it's stable. In the other limit, if its carbon can also become graphite with no barrier, which may be too easy, the precursor alone first goes on depositing at 300 °C in rev-vdW-DF2. Only bare C atoms and chains become graphite, so any other fragments can jam the face, and delay that by over 100 K.", "rev-vdW-DF2": 0.0, "r²SCAN+rVV10": 0.0, "optB88-vdW": 0.0, "RPBE": 0.0}, {"member": "CH3CH2I and then H2", "note": "With shared crowding, 175 K. The precursor's own deposition leaves 25 K of rev-vdW-DF2's window if its carbon can also become graphite with no barrier. At 350 °C rev-vdW-DF2 favours solid C after NiCp(NO), by 1.21 eV an atom; and C after CH3CH2I, by 1.13 eV an atom. The model keeps such atoms on top, for another dose to remove, so a real film may be less pure, or that solid. With no Hubbard U, rev-vdW-DF2 forms NiO from its elements with a static energy of -1.50 eV, 40% less in size than r²SCAN+rVV10's -2.51, so it may miss an oxide. The precursor's carbon has no sink in the model's main runs, so any that stays shuts the face, and limits the growth by assumption. A lack of deposition by the precursor alone, or a window's upper end, is therefore no sign that it's stable. In the other limit, if its carbon can also become graphite with no barrier, which may be too easy, the precursor alone first goes on depositing at 300 °C in rev-vdW-DF2. Only bare C atoms and chains become graphite, so any other fragments can jam the face, and delay that by over 100 K.", "rev-vdW-DF2": 150.0, "r²SCAN+rVV10": 175.0, "optB88-vdW": 175.0, "RPBE": 200.0}, {"member": "CH3CH2OH", "note": "With no Hubbard U, rev-vdW-DF2 forms NiO from its elements with a static energy of -1.50 eV, 40% less in size than r²SCAN+rVV10's -2.51, so it may miss an oxide. The precursor's carbon has no sink in the model's main runs, so any that stays shuts the face, and limits the growth by assumption. A lack of deposition by the precursor alone, or a window's upper end, is therefore no sign that it's stable. In the other limit, if its carbon can also become graphite with no barrier, which may be too easy, the precursor alone first goes on depositing at 300 °C in rev-vdW-DF2. Only bare C atoms and chains become graphite, so any other fragments can jam the face, and delay that by over 100 K.", "rev-vdW-DF2": 0.0, "r²SCAN+rVV10": 0.0, "optB88-vdW": 0.0, "RPBE": 0.0}, {"member": "CH3OH", "note": "With no Hubbard U, rev-vdW-DF2 forms NiO from its elements with a static energy of -1.50 eV, 40% less in size than r²SCAN+rVV10's -2.51, so it may miss an oxide. The precursor's carbon has no sink in the model's main runs, so any that stays shuts the face, and limits the growth by assumption. A lack of deposition by the precursor alone, or a window's upper end, is therefore no sign that it's stable. In the other limit, if its carbon can also become graphite with no barrier, which may be too easy, the precursor alone first goes on depositing at 300 °C in rev-vdW-DF2. Only bare C atoms and chains become graphite, so any other fragments can jam the face, and delay that by over 100 K.", "rev-vdW-DF2": 0.0, "r²SCAN+rVV10": 0.0, "optB88-vdW": 0.0, "RPBE": 0.0}, {"member": "H2", "note": "With shared crowding, 175 K. The precursor's own deposition leaves 25 K of rev-vdW-DF2's window if its carbon can also become graphite with no barrier. At 350 °C rev-vdW-DF2 favours solid C after NiCp(NO), by 1.21 eV an atom. The model keeps such atoms on top, for another dose to remove, so a real film may be less pure, or that solid. With no Hubbard U, rev-vdW-DF2 forms NiO from its elements with a static energy of -1.50 eV, 40% less in size than r²SCAN+rVV10's -2.51, so it may miss an oxide. The precursor's carbon has no sink in the model's main runs, so any that stays shuts the face, and limits the growth by assumption. A lack of deposition by the precursor alone, or a window's upper end, is therefore no sign that it's stable. In the other limit, if its carbon can also become graphite with no barrier, which may be too easy, the precursor alone first goes on depositing at 300 °C in rev-vdW-DF2. Only bare C atoms and chains become graphite, so any other fragments can jam the face, and delay that by over 100 K.", "rev-vdW-DF2": 150.0, "r²SCAN+rVV10": 175.0, "optB88-vdW": 175.0, "RPBE": 200.0}, {"member": "H2O", "note": "With shared crowding, 0 K. The precursor's own deposition leaves 0 K of rev-vdW-DF2's window if its carbon can also become graphite with no barrier. At 350 °C rev-vdW-DF2 favours solid C after NiCp(NO), by 1.15 eV an atom. The model keeps such atoms on top, for another dose to remove, so a real film may be less pure, or that solid. With no Hubbard U, rev-vdW-DF2 forms NiO from its elements with a static energy of -1.50 eV, 40% less in size than r²SCAN+rVV10's -2.51, so it may miss an oxide. The precursor's carbon has no sink in the model's main runs, so any that stays shuts the face, and limits the growth by assumption. A lack of deposition by the precursor alone, or a window's upper end, is therefore no sign that it's stable. In the other limit, if its carbon can also become graphite with no barrier, which may be too easy, the precursor alone first goes on depositing at 300 °C in rev-vdW-DF2. Only bare C atoms and chains become graphite, so any other fragments can jam the face, and delay that by over 100 K.", "rev-vdW-DF2": 125.0, "r²SCAN+rVV10": 50.0, "optB88-vdW": 125.0, "RPBE": 0.0}, {"member": "H2O2", "note": "With shared crowding, 50 K. The precursor's own deposition leaves 50 K of rev-vdW-DF2's window if its carbon can also become graphite with no barrier. At 325 °C rev-vdW-DF2 favours solid C after NiCp(NO), by 1.05 eV an atom; and NiO after H2O2, by 0.10 eV an atom. The model keeps such atoms on top, for another dose to remove, so a real film may be less pure, or that solid. With no Hubbard U, rev-vdW-DF2 forms NiO from its elements with a static energy of -1.50 eV, 40% less in size than r²SCAN+rVV10's -2.51, so it may miss an oxide. The precursor's carbon has no sink in the model's main runs, so any that stays shuts the face, and limits the growth by assumption. A lack of deposition by the precursor alone, or a window's upper end, is therefore no sign that it's stable. In the other limit, if its carbon can also become graphite with no barrier, which may be too easy, the precursor alone first goes on depositing at 300 °C in rev-vdW-DF2. Only bare C atoms and chains become graphite, so any other fragments can jam the face, and delay that by over 100 K.", "rev-vdW-DF2": 175.0, "r²SCAN+rVV10": 50.0, "optB88-vdW": 150.0, "RPBE": 125.0}, {"member": "HCHO", "note": "With no Hubbard U, rev-vdW-DF2 forms NiO from its elements with a static energy of -1.50 eV, 40% less in size than r²SCAN+rVV10's -2.51, so it may miss an oxide. The precursor's carbon has no sink in the model's main runs, so any that stays shuts the face, and limits the growth by assumption. A lack of deposition by the precursor alone, or a window's upper end, is therefore no sign that it's stable. In the other limit, if its carbon can also become graphite with no barrier, which may be too easy, the precursor alone first goes on depositing at 300 °C in rev-vdW-DF2. Only bare C atoms and chains become graphite, so any other fragments can jam the face, and delay that by over 100 K. ", "rev-vdW-DF2": 0.0, "r²SCAN+rVV10": 0.0, "optB88-vdW": 0.0, "RPBE": 25.0}, {"member": "HCOOH", "note": "With shared crowding, 0 K. The precursor's own deposition leaves 0 K of rev-vdW-DF2's window if its carbon can also become graphite with no barrier. At 400 °C rev-vdW-DF2 favours solid C after NiCp(NO), by 1.20 eV an atom. The model keeps such atoms on top, for another dose to remove, so a real film may be less pure, or that solid. With no Hubbard U, rev-vdW-DF2 forms NiO from its elements with a static energy of -1.50 eV, 40% less in size than r²SCAN+rVV10's -2.51, so it may miss an oxide. The precursor's carbon has no sink in the model's main runs, so any that stays shuts the face, and limits the growth by assumption. A lack of deposition by the precursor alone, or a window's upper end, is therefore no sign that it's stable. In the other limit, if its carbon can also become graphite with no barrier, which may be too easy, the precursor alone first goes on depositing at 300 °C in rev-vdW-DF2. Only bare C atoms and chains become graphite, so any other fragments can jam the face, and delay that by over 100 K.", "rev-vdW-DF2": 50.0, "r²SCAN+rVV10": 0.0, "optB88-vdW": 50.0, "RPBE": 0.0}, {"member": "HI and then H2", "note": "With shared crowding, 200 K. The precursor's own deposition leaves 25 K of rev-vdW-DF2's window if its carbon can also become graphite with no barrier. At 350 °C rev-vdW-DF2 favours solid C after NiCp(NO), by 1.21 eV an atom; and C after HI, by 0.70 eV an atom. The model keeps such atoms on top, for another dose to remove, so a real film may be less pure, or that solid. With no Hubbard U, rev-vdW-DF2 forms NiO from its elements with a static energy of -1.50 eV, 40% less in size than r²SCAN+rVV10's -2.51, so it may miss an oxide. The precursor's carbon has no sink in the model's main runs, so any that stays shuts the face, and limits the growth by assumption. A lack of deposition by the precursor alone, or a window's upper end, is therefore no sign that it's stable. In the other limit, if its carbon can also become graphite with no barrier, which may be too easy, the precursor alone first goes on depositing at 300 °C in rev-vdW-DF2. Only bare C atoms and chains become graphite, so any other fragments can jam the face, and delay that by over 100 K.", "rev-vdW-DF2": 150.0, "r²SCAN+rVV10": 225.0, "optB88-vdW": 75.0, "RPBE": 0.0}, {"member": "N2H4", "note": "With shared crowding, 0 K. The precursor's own deposition leaves 0 K of rev-vdW-DF2's window if its carbon can also become graphite with no barrier. At 350 °C rev-vdW-DF2 favours solid C after NiCp(NO), by 1.04 eV an atom; and Ni3N (which is unstable to its elements at 300 °C, and so stands for an impure film) after N2H4, by 0.10 eV an atom. The model keeps such atoms on top, for another dose to remove, so a real film may be less pure, or that solid. With no Hubbard U, rev-vdW-DF2 forms NiO from its elements with a static energy of -1.50 eV, 40% less in size than r²SCAN+rVV10's -2.51, so it may miss an oxide. The precursor's carbon has no sink in the model's main runs, so any that stays shuts the face, and limits the growth by assumption. A lack of deposition by the precursor alone, or a window's upper end, is therefore no sign that it's stable. In the other limit, if its carbon can also become graphite with no barrier, which may be too easy, the precursor alone first goes on depositing at 300 °C in rev-vdW-DF2. Only bare C atoms and chains become graphite, so any other fragments can jam the face, and delay that by over 100 K. Near or below the simulated amounts of N*, DFT's layers rebuild the face or react, so their saturation is unsure, and a real face may go on reacting.", "rev-vdW-DF2": 125.0, "r²SCAN+rVV10": 75.0, "optB88-vdW": 100.0, "RPBE": 100.0}, {"member": "N2O", "note": "The precursor's own deposition leaves 0 K of rev-vdW-DF2's window if its carbon can also become graphite with no barrier. At 400 °C rev-vdW-DF2 favours solid C after NiCp(NO), by 1.20 eV an atom. The model keeps such atoms on top, for another dose to remove, so a real film may be less pure, or that solid. With no Hubbard U, rev-vdW-DF2 forms NiO from its elements with a static energy of -1.50 eV, 40% less in size than r²SCAN+rVV10's -2.51, so it may miss an oxide. The precursor's carbon has no sink in the model's main runs, so any that stays shuts the face, and limits the growth by assumption. A lack of deposition by the precursor alone, or a window's upper end, is therefore no sign that it's stable. In the other limit, if its carbon can also become graphite with no barrier, which may be too easy, the precursor alone first goes on depositing at 300 °C in rev-vdW-DF2. Only bare C atoms and chains become graphite, so any other fragments can jam the face, and delay that by over 100 K. At 275 °C in rev-vdW-DF2; 300 °C in optB88-vdW the cycles don't settle, but swing, and their mean is given. Such swings need the model's uniform layer, and may not be real.", "rev-vdW-DF2": 50.0, "r²SCAN+rVV10": 25.0, "optB88-vdW": 100.0, "RPBE": 0.0}, {"member": "NH3", "note": "With shared crowding, 0 K. The precursor's own deposition leaves 0 K of rev-vdW-DF2's window if its carbon can also become graphite with no barrier. At 375 °C rev-vdW-DF2 favours solid C after NiCp(NO), by 1.14 eV an atom; and Ni3N (which is unstable to its elements at 300 °C, and so stands for an impure film) after NH3, by 0.04 eV an atom. The model keeps such atoms on top, for another dose to remove, so a real film may be less pure, or that solid. With no Hubbard U, rev-vdW-DF2 forms NiO from its elements with a static energy of -1.50 eV, 40% less in size than r²SCAN+rVV10's -2.51, so it may miss an oxide. The precursor's carbon has no sink in the model's main runs, so any that stays shuts the face, and limits the growth by assumption. A lack of deposition by the precursor alone, or a window's upper end, is therefore no sign that it's stable. In the other limit, if its carbon can also become graphite with no barrier, which may be too easy, the precursor alone first goes on depositing at 300 °C in rev-vdW-DF2. Only bare C atoms and chains become graphite, so any other fragments can jam the face, and delay that by over 100 K. Near or below the simulated amounts of N*, DFT's layers rebuild the face or react, so their saturation is unsure, and a real face may go on reacting.", "rev-vdW-DF2": 100.0, "r²SCAN+rVV10": 50.0, "optB88-vdW": 100.0, "RPBE": 0.0}, {"member": "NH3 and then H2", "note": "The precursor's own deposition leaves 25 K of rev-vdW-DF2's window if its carbon can also become graphite with no barrier. At 350 °C rev-vdW-DF2 favours solid C after NiCp(NO), by 0.99 eV an atom; and Ni3N (which is unstable to its elements at 300 °C, and so stands for an impure film) after NH3, by 0.05 eV an atom. The model keeps such atoms on top, for another dose to remove, so a real film may be less pure, or that solid. With no Hubbard U, rev-vdW-DF2 forms NiO from its elements with a static energy of -1.50 eV, 40% less in size than r²SCAN+rVV10's -2.51, so it may miss an oxide. The precursor's carbon has no sink in the model's main runs, so any that stays shuts the face, and limits the growth by assumption. A lack of deposition by the precursor alone, or a window's upper end, is therefore no sign that it's stable. In the other limit, if its carbon can also become graphite with no barrier, which may be too easy, the precursor alone first goes on depositing at 300 °C in rev-vdW-DF2. Only bare C atoms and chains become graphite, so any other fragments can jam the face, and delay that by over 100 K.", "rev-vdW-DF2": 150.0, "r²SCAN+rVV10": 225.0, "optB88-vdW": 150.0, "RPBE": 225.0}, {"member": "O2", "note": "With shared crowding, 25 K. The precursor's own deposition leaves 50 K of rev-vdW-DF2's window if its carbon can also become graphite with no barrier. At 325 °C rev-vdW-DF2 favours solid C after NiCp(NO), by 1.05 eV an atom; and NiO after O2, by 0.39 eV an atom. The model keeps such atoms on top, for another dose to remove, so a real film may be less pure, or that solid. With O2 or O3 alone, all 12 checked published processes of Co, Cu, Ni and W gave oxides, which can't grow in these cycles, so the growth of metallic Ni is probably false. With no Hubbard U, rev-vdW-DF2 forms NiO from its elements with a static energy of -1.50 eV, 40% less in size than r²SCAN+rVV10's -2.51, so it may miss an oxide. The precursor's carbon has no sink in the model's main runs, so any that stays shuts the face, and limits the growth by assumption. A lack of deposition by the precursor alone, or a window's upper end, is therefore no sign that it's stable. In the other limit, if its carbon can also become graphite with no barrier, which may be too easy, the precursor alone first goes on depositing at 300 °C in rev-vdW-DF2. Only bare C atoms and chains become graphite, so any other fragments can jam the face, and delay that by over 100 K. NiO leaves as fast as its vapour pressure in the model allows at 550 to 650 °C in RPBE. That rate is an upper bound, and the pressure can be several powers of ten off, so any etching, onset or end of growth there is unsure. Near or below the simulated amounts of O*, DFT's layers rebuild the face or react, so their saturation is unsure, and a real face may go on reacting.", "rev-vdW-DF2": 175.0, "r²SCAN+rVV10": 50.0, "optB88-vdW": 150.0, "RPBE": 175.0}, {"member": "O2 and then CH3OH", "note": "With shared crowding, 25 K. The precursor's own deposition leaves 50 K of rev-vdW-DF2's window if its carbon can also become graphite with no barrier. At 325 °C rev-vdW-DF2 favours solid C after NiCp(NO), by 1.16 eV an atom; and NiO after O2, by 0.39 eV an atom; and C after CH3OH, by 0.59 eV an atom. The model keeps such atoms on top, for another dose to remove, so a real film may be less pure, or that solid. With no Hubbard U, rev-vdW-DF2 forms NiO from its elements with a static energy of -1.50 eV, 40% less in size than r²SCAN+rVV10's -2.51, so it may miss an oxide. The precursor's carbon has no sink in the model's main runs, so any that stays shuts the face, and limits the growth by assumption. A lack of deposition by the precursor alone, or a window's upper end, is therefore no sign that it's stable. In the other limit, if its carbon can also become graphite with no barrier, which may be too easy, the precursor alone first goes on depositing at 300 °C in rev-vdW-DF2. Only bare C atoms and chains become graphite, so any other fragments can jam the face, and delay that by over 100 K. NiO leaves as fast as its vapour pressure in the model allows at 550 to 650 °C in RPBE. That rate is an upper bound, and the pressure can be several powers of ten off, so any etching, onset or end of growth there is unsure. At 200 °C in r²SCAN+rVV10 the cycles don't settle, but swing, and their mean is given. Such swings need the model's uniform layer, and may not be real. Near or below the simulated amounts of O*, DFT's layers rebuild the face or react, so their saturation is unsure, and a real face may go on reacting.", "rev-vdW-DF2": 175.0, "r²SCAN+rVV10": 150.0, "optB88-vdW": 175.0, "RPBE": 175.0}, {"member": "O2 and then H2", "note": "The precursor's own deposition leaves 125 K of rev-vdW-DF2's window if its carbon can also become graphite with no barrier. At 300 °C rev-vdW-DF2 favours solid C after NiCp(NO), by 1.03 eV an atom; and NiO after O2, by 0.41 eV an atom. The model keeps such atoms on top, for another dose to remove, so a real film may be less pure, or that solid. With no Hubbard U, rev-vdW-DF2 forms NiO from its elements with a static energy of -1.50 eV, 40% less in size than r²SCAN+rVV10's -2.51, so it may miss an oxide. The precursor's carbon has no sink in the model's main runs, so any that stays shuts the face, and limits the growth by assumption. A lack of deposition by the precursor alone, or a window's upper end, is therefore no sign that it's stable. In the other limit, if its carbon can also become graphite with no barrier, which may be too easy, the precursor alone first goes on depositing at 300 °C in rev-vdW-DF2. Only bare C atoms and chains become graphite, so any other fragments can jam the face, and delay that by over 100 K. NiO leaves as fast as its vapour pressure in the model allows at 550 to 650 °C in RPBE. That rate is an upper bound, and the pressure can be several powers of ten off, so any etching, onset or end of growth there is unsure.", "rev-vdW-DF2": 250.0, "r²SCAN+rVV10": 250.0, "optB88-vdW": 200.0, "RPBE": 200.0}, {"member": "O2 and then NH3", "note": "With shared crowding, 50 K. The precursor's own deposition leaves 50 K of rev-vdW-DF2's window if its carbon can also become graphite with no barrier. At 325 °C rev-vdW-DF2 favours solid C after NiCp(NO), by 1.11 eV an atom; and NiO after O2, by 0.39 eV an atom. The model keeps such atoms on top, for another dose to remove, so a real film may be less pure, or that solid. With no Hubbard U, rev-vdW-DF2 forms NiO from its elements with a static energy of -1.50 eV, 40% less in size than r²SCAN+rVV10's -2.51, so it may miss an oxide. The precursor's carbon has no sink in the model's main runs, so any that stays shuts the face, and limits the growth by assumption. A lack of deposition by the precursor alone, or a window's upper end, is therefore no sign that it's stable. In the other limit, if its carbon can also become graphite with no barrier, which may be too easy, the precursor alone first goes on depositing at 300 °C in rev-vdW-DF2. Only bare C atoms and chains become graphite, so any other fragments can jam the face, and delay that by over 100 K. NiO leaves as fast as its vapour pressure in the model allows at 550 to 650 °C in RPBE. That rate is an upper bound, and the pressure can be several powers of ten off, so any etching, onset or end of growth there is unsure. At 200 °C in r²SCAN+rVV10, where no growth is given, Ni starts to deposit within 200 more cycles, though perhaps not as the pure film. A functional was run so long at one temperature at most, so growth may start late at others too. Near or below the simulated amounts of O*, DFT's layers rebuild the face or react, so their saturation is unsure, and a real face may go on reacting.", "rev-vdW-DF2": 175.0, "r²SCAN+rVV10": 150.0, "optB88-vdW": 175.0, "RPBE": 175.0}, {"member": "O3", "note": "With shared crowding, 25 K. The precursor's own deposition leaves 50 K of rev-vdW-DF2's window if its carbon can also become graphite with no barrier. At 325 °C rev-vdW-DF2 favours solid C after NiCp(NO), by 1.05 eV an atom; and NiO after O3, by 0.43 eV an atom. The model keeps such atoms on top, for another dose to remove, so a real film may be less pure, or that solid. With O2 or O3 alone, all 12 checked published processes of Co, Cu, Ni and W gave oxides, which can't grow in these cycles, so the growth of metallic Ni is probably false. With no Hubbard U, rev-vdW-DF2 forms NiO from its elements with a static energy of -1.50 eV, 40% less in size than r²SCAN+rVV10's -2.51, so it may miss an oxide. The precursor's carbon has no sink in the model's main runs, so any that stays shuts the face, and limits the growth by assumption. A lack of deposition by the precursor alone, or a window's upper end, is therefore no sign that it's stable. In the other limit, if its carbon can also become graphite with no barrier, which may be too easy, the precursor alone first goes on depositing at 300 °C in rev-vdW-DF2. Only bare C atoms and chains become graphite, so any other fragments can jam the face, and delay that by over 100 K. NiO leaves as fast as its vapour pressure in the model allows at 550 to 650 °C in RPBE. That rate is an upper bound, and the pressure can be several powers of ten off, so any etching, onset or end of growth there is unsure. Near or below the simulated amounts of O*, DFT's layers rebuild the face or react, so their saturation is unsure, and a real face may go on reacting.", "rev-vdW-DF2": 175.0, "r²SCAN+rVV10": 50.0, "optB88-vdW": 150.0, "RPBE": 175.0}, {"member": "O3 and then H2", "note": "The precursor's own deposition leaves 125 K of rev-vdW-DF2's window if its carbon can also become graphite with no barrier. At 300 °C rev-vdW-DF2 favours solid C after NiCp(NO), by 1.03 eV an atom; and NiO after O3, by 0.45 eV an atom. The model keeps such atoms on top, for another dose to remove, so a real film may be less pure, or that solid. With no Hubbard U, rev-vdW-DF2 forms NiO from its elements with a static energy of -1.50 eV, 40% less in size than r²SCAN+rVV10's -2.51, so it may miss an oxide. The precursor's carbon has no sink in the model's main runs, so any that stays shuts the face, and limits the growth by assumption. A lack of deposition by the precursor alone, or a window's upper end, is therefore no sign that it's stable. In the other limit, if its carbon can also become graphite with no barrier, which may be too easy, the precursor alone first goes on depositing at 300 °C in rev-vdW-DF2. Only bare C atoms and chains become graphite, so any other fragments can jam the face, and delay that by over 100 K. NiO leaves as fast as its vapour pressure in the model allows at 550 to 650 °C in RPBE. That rate is an upper bound, and the pressure can be several powers of ten off, so any etching, onset or end of growth there is unsure.", "rev-vdW-DF2": 250.0, "r²SCAN+rVV10": 250.0, "optB88-vdW": 200.0, "RPBE": 200.0}, {"member": "chd", "note": "At 225 °C rev-vdW-DF2 favours solid C after NiCp(NO), by 1.03 eV an atom. The model keeps such atoms on top, for another dose to remove, so a real film may be less pure, or that solid. With no Hubbard U, rev-vdW-DF2 forms NiO from its elements with a static energy of -1.50 eV, 40% less in size than r²SCAN+rVV10's -2.51, so it may miss an oxide. The precursor's carbon has no sink in the model's main runs, so any that stays shuts the face, and limits the growth by assumption. A lack of deposition by the precursor alone, or a window's upper end, is therefore no sign that it's stable. In the other limit, if its carbon can also become graphite with no barrier, which may be too easy, the precursor alone first goes on depositing at 300 °C in rev-vdW-DF2. Only bare C atoms and chains become graphite, so any other fragments can jam the face, and delay that by over 100 K. At 400 °C in RPBE the cycles don't settle, but swing, and their mean is given. Such swings need the model's uniform layer, and may not be real.", "rev-vdW-DF2": 25.0, "r²SCAN+rVV10": 0.0, "optB88-vdW": 25.0, "RPBE": 0.0}], "agreement": {"margin": 25.0, "all methods but RPBE": {"on_each_member's_sign": {"agree": 14, "disagree": 0, "too_close_to_tell": 9}, "on_each_pair's_order": {"agree": 139, "disagree": 8, "too_close_to_tell": 106}}, "all methods": {"on_each_member's_sign": {"agree": 11, "disagree": 0, "too_close_to_tell": 12}, "on_each_pair's_order": {"agree": 112, "disagree": 9, "too_close_to_tell": 132}}, "r²SCAN+rVV10 against rev-vdW-DF2": {"on_each_member's_sign": {"agree": 14, "disagree": 0, "too_close_to_tell": 9}, "on_each_pair's_order": {"agree": 151, "disagree": 0, "too_close_to_tell": 102}, "mean_difference": -21.7, "mean_absolute_difference_as_percent_of_the_mean_size": 36.7, "mean_absolute_difference_in_changes_between_members_as_percent_of_their_mean_size": 62.1}, "optB88-vdW against rev-vdW-DF2": {"on_each_member's_sign": {"agree": 16, "disagree": 0, "too_close_to_tell": 7}, "on_each_pair's_order": {"agree": 164, "disagree": 0, "too_close_to_tell": 89}, "mean_difference": -7.61, "mean_absolute_difference_as_percent_of_the_mean_size": 15.3, "mean_absolute_difference_in_changes_between_members_as_percent_of_their_mean_size": 28.6}, "RPBE against rev-vdW-DF2": {"on_each_member's_sign": {"agree": 11, "disagree": 0, "too_close_to_tell": 12}, "on_each_pair's_order": {"agree": 126, "disagree": 0, "too_close_to_tell": 127}, "mean_difference": -20.7, "mean_absolute_difference_as_percent_of_the_mean_size": 35.7, "mean_absolute_difference_in_changes_between_members_as_percent_of_their_mean_size": 61.3}}}]}